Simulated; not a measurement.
{"formula": "Ra2OBrF", "space_group": "P3m1", "property": "band gap", "method": {"name": "HSE06, without phonons or spin–orbit coupling, but for the values that name the coupling", "program": "dft", "known_error": "In our tests on 150 semiconductors to which it gave 1 to 4 eV, HSE06 missed the measured gap by 0.3 eV on average, and was up to about 1 eV too narrow in ionic ones."}, "notes": ["The change that spin–orbit coupling makes to the gap is from HSE06 made self-consistent with it.", "In our tests on 16 gaps under 4 eV, HSE06 with the coupling was 0.2 eV narrower than measured on average, and it can be 1 eV narrower in an ionic crystal.", "The remaining notes are on the crystal's structure and ground state.", "Nearly all the compounds of Ra from which the hull is built are copies of like elements' compounds, so a missing competing phase is likelier than usual."], "values": {"band_gap_eV": 3.65, "gap_type": "indirect", "valence_top_at": "H", "conduction_bottom_at": "Γ", "least_direct_gap_eV": 3.99, "least_direct_gap_at": "Γ", "band_gap_with_spin_orbit_eV": 3.45, "least_direct_gap_with_spin_orbit_eV": 3.98}, "structure": {"cell": {"a": 4.51, "c": 8.072}, "sites": [["Ra", "1a", 0, 0, 0], ["Ra", "1b", "1/3", "2/3", 0.4088], ["O", "1a", 0, 0, 0.3123], ["Br", "1c", "2/3", "1/3", 0.7156], ["F", "1b", "1/3", "2/3", 0.062]], "relaxed_in": "r²SCAN+rVV10", "starting_structure": "a guess, made by putting other elements into another crystal's structure, with its cell estimated from like compounds, by learned potentials and a fit to DFT's volumes"}, "ground_state": {"method": "r²SCAN+rVV10", "program": "dft", "energy_above_hull_meV_per_atom": 23, "band_gap_eV": 2.72, "band_gap_with_spin_orbit_eV": 2.55, "magnetic_order": "none"}, "run_times": {"this_property": ["HSE06 single point with band energies, 2 runs (5 atoms): 18 s (36 k-points, bands at 1 k-point) and 29 s (75 k-points, bands at 6 k-points) on 16 vCPUs (Intel Xeon).", "HSE06+SOC single point with band energies (5 atoms, 36 k-points, bands at 1 k-point): 3.0 min on 32 vCPUs (Intel Xeon).", "Together these used 1.8 vCPU-hours."]}}